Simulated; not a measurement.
{"material": "Fm-3m ScSe(100) on Fd-3m MgAl₂O₄(110)", "family": "metals on semiconductors and insulators", "design": {"substrate": "MgAl2O4", "film": "ScSe", "fit": 1}, "method": "One abrupt interface between two stoichiometric slabs in vacuum, at 0 K, with the film strained to the substrate. Indices are on the axes of each space group's standard setting. Each crystal was relaxed beforehand in r²SCAN+rVV10 in VASP. The learned potential PET-MAD ranked its faces and endings, and with D3 chose the arrangement, and but for magnetic metals and some other magnets set the film's thinning and inner displacements and each slab's far face, which DFT holds as they are. r²SCAN+rVV10 in our DFT code (PAW, 480 eV, dipole correction) relaxed up to 6 Å on each side of the interface, and the same atoms of each slab alone, for up to three pairs of endings. The values are those of the pair with the highest work of separation less the cost of its two cuts, which is the potential's less what the bare slabs gain in DFT. Band edges are those of the unstrained bulk crystals in HSE06, plus any spin–orbit shift from r²SCAN in VASP, lined up by the atoms' potentials in each slab's middle, and followed to the interface along any field there.", "check_against_measurements": {"summary": "The barriers were compared with published measurements on 249 pairs, whatever face was measured and with a pair's two barriers related by its measured gap, and were 0.45 eV off for electrons and 0.53 for holes (root mean square), with the largest misses on wide gaps. Their differences between two substrates under one metal beat predicting none, though for electrons only narrowly without the gaps of over 5 eV, but those between two metals on one substrate didn't: they were 0.44 eV off against 0.38, though 70% of those measured at 0.2 eV or more had the right sign. The works were compared with those of 62 pairs, mostly from liquid drops on ceramics or glass and then raised by 28% (the median by which the solid metals' calculated surface energies exceed their liquids' measured surface tensions), and were 0.76 J/m² too high on average, most of all on nitrides, SiC and diamond, and their differences were worse than predicting none (1.04 against 0.54 J/m²). The dipole is unchecked. Where two metals' barriers were calculated to differ by 0.65 eV or more, the measured difference was typically a third of that, so a ranking of metals is the calculation's, and may not hold in real contacts. The 25 electron barriers that were calculated at 0.6 eV or less, with 1.5 eV or more for holes, were 0.5 eV too low on average. About a fifth of the library was added after this comparison: most of its magnets, ordered alloys and semimetals, every crystal of over 24 atoms, and those with Pr, Nd or a noble gas. Eleven electron barriers with those metals, seven of them Cr's, were then 0.77 eV off, or 0.43 without Cr on BN, which was 2.2 eV too low. Three more were stopped unfinished.", "properties": {"electron barrier": {"bar": "missed, with an error in a change of substrate of 0.63 eV, against a bar of 0.40 and 1.31 for predicting no change", "least_change_taken_as_resolved": "0.65 eV"}, "hole barrier": {"bar": "missed, with an error in a change of substrate of 0.80 eV, against a bar of 0.40 and 1.71 for predicting no change", "least_change_taken_as_resolved": "0.8 eV"}}, "failed": {"a barrier's change between two metals on one substrate": "an error of 0.44 eV, against a bar of 0.40 and 0.38 for predicting no change", "work of separation": "an error in a change of 1.04 J/m², against a bar of 0.45 and 0.54 for predicting no change"}}, "known_limit": "Against measurements of liquid metals on crystals with a gap, this method's works of separation did worse than predicting no change. They are those of ideal, clean faces, and can be many times the measured ones, above all on diamond, SiC and nitrides. Our DFT code often warns that a k-mesh, which is shifted off Γ, lacks the crystal's symmetry. For 107 bulk crystals with that warning, the HSE06 gaps were within 0.1 eV of VASP's. Its effect on the slabs is untested.", "warnings": ["Nothing tests how far the two crystals would react in time, or whether this interface could be grown. Other faces, endings or oxygen contents can give very different values."], "caution": "Some of these results are doubtful; see the notes after them.", "substrate": {"formula": "MgAl2O4", "space_group": "Fd-3m", "lattice_lengths_A": [8.062, 8.062, 8.062], "face": "(110)", "cells_in_the_ending": 1, "outer_planes_before_relaxing": "AlO, O at 0.3 Å, Mg₂Al₂O₄ at 1.6 Å, Al₂O₂ at 2.9 Å (the cut goes through a plane of Al₂O₂, and leaves it partly filled, with AlO)", "on_the_relaxed_bare_face": "each element's outermost atom lies at a depth of 0.0 Å for O, 0.3 Å for Al and 1.2 Å for Mg", "hse06_gap_eV": 7.27, "r2scan_rvv10_gap_without_spin_orbit_coupling_eV": 6.22, "spin_orbit_coupling_included": false, "bare_ionisation_energy_eV": 8.0, "bare_electron_affinity_eV": 0.73}, "film": {"formula": "ScSe", "space_group": "Fm-3m", "lattice_lengths_A": [5.454, 5.454, 5.454], "face": "(100)", "cells_in_the_ending": 1, "outer_planes_before_relaxing": "ScSe, ScSe at 2.7 Å", "on_the_relaxed_bare_face": "each element's outermost atom lies at a depth of 0.0 Å for Se and 0.4 Å for Sc", "note": "The lattice lengths are the unstrained crystal's, and the bare levels the strained film's.", "bare_work_function_eV": 3.04}, "fit": "6 cells of ScSe(100) on 2 of MgAl₂O₄(110), with [011] along [001], in 91.9 Å² and 256 atoms; the film is strained by +4.5% and −1.5% in the plane and −0.2% along its normal", "values": {"electron_barrier_eV": 2.72, "hole_barrier_eV": 4.55, "work_of_separation_J_per_m2": 1.31, "shortest_distance_across_A": 2.02, "interface_dipole_eV": -0.4}, "standard_errors": {}, "definitions": {"electron_barrier_eV": "The substrate's conduction edge less the Fermi level.", "hole_barrier_eV": "The Fermi level less the substrate's valence edge.", "work_of_separation_J_per_m2": "The energy to part the interface into two relaxed slabs, with the film still strained.", "shortest_distance_across_A": "The shortest distance between an atom of the substrate and one of the film.", "interface_dipole_eV": "How far joining raises the film's levels against the substrate's, from where a common vacuum level puts them."}, "search": ["the learned potential PET-MAD, with D3's dispersion, relaxed 32 placings, and has a work of separation of 1.33 J/m² for this one", "MgAl₂O₄ ends, before relaxing and in one cell of its face, in AlO, O at 0.3 Å, Mg₂Al₂O₄ at 1.6 Å, Al₂O₂ at 2.9 Å (the cut goes through a plane of Al₂O₂, and leaves it partly filled, with AlO)", "ScSe ends, before relaxing and in one cell of its face, in ScSe, ScSe at 2.7 Å"], "other_endings": [], "bonding": "shortest distance across 2.02 Å (Sc–O, the film's atom first); contacts within 1.17 times their covalent radii and 0.7 Å of both atoms' shortest: Sc–O 4.4 per nm² at 2.02–2.15 Å, Se–Al 2.2 per nm² at 2.53 Å, Sc–Mg 1.1 per nm² at 3.47 Å", "structure": {"cell_A": [[0.0, 8.062, 0.0], [-11.401, 0.0, 0.0], [0.0, 0.0, 46.08]], "symbols": "O Al O Mg Mg Al Al O O O O O O Al Al O O Mg Mg Al Al O O O O O O Al Al O O Mg Mg Al Al O O O O O O Al Al O O Mg Mg Al Al O O O O O O Al Al O O Mg Mg Al Al O O O O O O Al Al O O Mg Mg Al Al O O O O O O Al Al O O Mg Mg Al Al O O O O O Al O O Al O Mg Mg Al Al O O O O O O Al Al O O Mg Mg Al Al O O O O O O Al Al O O Mg Mg Al Al O O O O O O Al Al O O Mg Mg Al Al O O O O O O Al Al O O Mg Mg Al Al O O O O O O Al Al O O Mg Mg Al Al O O O O O O Al Al O O Mg Mg Al Al O O O O O Al O Sc Se Sc Se Sc Se Sc Se Sc Se Sc Se Sc Se Sc Se Sc Se Sc Se Sc Se Sc Se Sc Se Sc Se Sc Se Sc Se Sc Se Sc Se Sc Se Sc Se Sc Se Sc Se Sc Se Sc Se Sc Se Sc Se Sc Se Sc Se Sc Se Sc Se", "substrate_atoms": 196, "positions_from_the_learned_potential_A": [[-2.0, 4.55, 6.64], [-2.69, 3.0, 6.97], [-2.77, 1.2, 6.84], [-2.75, 5.98, 7.84], [-5.92, 4.13, 7.89], [-4.13, 0.89, 8.12], [-1.53, 0.88, 8.26], [-1.49, 2.74, 8.3], [-1.32, 7.2, 8.15], [-4.22, 2.97, 7.9], [-4.3, 7.17, 8.05], [-2.92, 1.15, 9.46], [-5.63, 0.91, 9.18], [-11.34, 6.99, 9.33], [-2.83, 3.04, 9.61], [-2.84, 4.9, 9.59], [-5.7, 5.12, 9.56], [-5.69, 1.99, 10.84], [-2.85, 7.97, 10.95], [-1.41, 5.06, 10.88], [-4.28, 5.05, 10.87], [-4.44, 6.92, 10.87], [-4.14, 3.14, 10.9], [-1.24, 6.94, 10.89], [-1.56, 3.13, 10.95], [-0.0, 5.15, 12.15], [-2.85, 4.93, 12.15], [-2.85, 3.02, 12.31], [-0.0, 7.05, 12.31], [-5.7, 0.9, 12.46], [-2.85, 1.12, 12.46], [-2.85, 6.05, 13.73], [-0.0, 4.03, 13.73], [-4.28, 1.01, 13.73], [-1.43, 1.01, 13.73], [-1.58, 2.91, 13.73], [-1.27, 7.16, 13.73], [-4.12, 2.91, 13.73], [-4.43, 7.16, 13.73], [-2.85, 1.12, 15.0], [-0.0, 0.9, 15.0], [-5.7, 7.05, 15.16], [-2.85, 3.02, 15.16], [-2.85, 4.93, 15.31], [-0.0, 5.15, 15.31], [-0.0, 2.02, 16.58], [-2.85, 0.0, 16.58], [-1.43, 5.04, 16.58], [-4.28, 5.04, 16.58], [-4.43, 6.95, 16.58], [-4.12, 3.13, 16.58], [-1.27, 6.95, 16.58], [-1.58, 3.13, 16.58], [-5.7, 5.15, 17.85], [-2.85, 4.93, 17.85], [-2.85, 3.02, 18.01], [-5.7, 7.05, 18.01], [-0.0, 0.9, 18.16], [-2.85, 1.12, 18.16], [-2.85, 6.05, 19.43], [-5.7, 4.03, 19.43], [-4.28, 1.01, 19.43], [-1.43, 1.01, 19.43], [-1.58, 2.91, 19.43], [-1.27, 7.16, 19.43], [-4.12, 2.91, 19.43], [-4.43, 7.16, 19.43], [-2.85, 1.12, 20.7], [-5.7, 0.9, 20.7], [-5.7, 7.05, 20.86], [-2.85, 3.02, 20.86], [-2.85, 4.93, 21.01], [-5.7, 5.15, 21.01], [-5.7, 2.04, 22.24], [-2.85, 7.98, 22.2], [-1.42, 5.05, 22.29], [-4.28, 5.05, 22.27], [-4.44, 6.92, 22.27], [-4.13, 3.15, 22.24], [-1.24, 6.94, 22.31], [-1.57, 3.14, 22.29], [-5.7, 5.11, 23.6], [-2.85, 4.92, 23.59], [-2.89, 3.06, 23.6], [-5.7, 6.98, 23.76], [-5.7, 0.9, 23.83], [-2.83, 1.16, 23.71], [-2.9, 6.05, 25.24], [-5.7, 4.12, 25.3], [-4.21, 0.91, 24.86], [-1.56, 0.94, 24.98], [-1.63, 2.86, 25.19], [-1.38, 7.25, 25.07], [-4.25, 2.8, 24.95], [-4.37, 7.23, 25.0], [-3.11, 1.14, 26.37], [-3.05, 3.01, 26.3], [-3.64, 4.68, 26.53], [-7.7, 4.55, 6.64], [-8.39, 3.0, 6.97], [-8.47, 1.2, 6.84], [-8.45, 5.98, 7.84], [-0.22, 4.13, 7.89], [-9.83, 0.89, 8.12], [-7.24, 0.88, 8.26], [-7.19, 2.74, 8.3], [-7.02, 7.2, 8.15], [-9.93, 2.97, 7.9], [-10.0, 7.17, 8.05], [-8.62, 1.15, 9.46], [-11.33, 0.91, 9.18], [-5.64, 6.99, 9.33], [-8.53, 3.04, 9.61], [-8.54, 4.9, 9.59], [-11.4, 5.12, 9.56], [-11.39, 1.99, 10.84], [-8.55, 7.97, 10.95], [-7.11, 5.06, 10.88], [-9.98, 5.05, 10.87], [-10.14, 6.92, 10.87], [-9.84, 3.14, 10.9], [-6.94, 6.94, 10.89], [-7.26, 3.13, 10.95], [-5.7, 5.15, 12.15], [-8.55, 4.93, 12.15], [-8.55, 3.02, 12.31], [-5.7, 7.05, 12.31], [0.0, 0.9, 12.46], [-8.55, 1.12, 12.46], [-8.55, 6.05, 13.73], [-5.7, 4.03, 13.73], [-9.98, 1.01, 13.73], [-7.13, 1.01, 13.73], [-7.28, 2.91, 13.73], [-6.97, 7.16, 13.73], [-9.82, 2.91, 13.73], [-10.13, 7.16, 13.73], [-8.55, 1.12, 15.0], [-5.7, 0.9, 15.0], [0.0, 7.05, 15.16], [-8.55, 3.02, 15.16], [-8.55, 4.93, 15.31], [-5.7, 5.15, 15.31], [-5.7, 2.02, 16.58], [-8.55, 0.0, 16.58], [-7.13, 5.04, 16.58], [-9.98, 5.04, 16.58], [-10.13, 6.95, 16.58], [-9.82, 3.13, 16.58], [-6.97, 6.95, 16.58], [-7.28, 3.13, 16.58], [0.0, 5.15, 17.85], [-8.55, 4.93, 17.85], [-8.55, 3.02, 18.01], [0.0, 7.05, 18.01], [-5.7, 0.9, 18.16], [-8.55, 1.12, 18.16], [-8.55, 6.05, 19.43], [0.0, 4.03, 19.43], [-9.98, 1.01, 19.43], [-7.13, 1.01, 19.43], [-7.28, 2.91, 19.43], [-6.97, 7.16, 19.43], [-9.82, 2.91, 19.43], [-10.13, 7.16, 19.43], [-8.55, 1.12, 20.7], [0.0, 0.9, 20.7], [0.0, 7.05, 20.86], [-8.55, 3.02, 20.86], [-8.55, 4.93, 21.01], [0.0, 5.15, 21.01], [-0.0, 2.0, 22.28], [-8.55, 7.98, 22.2], [-7.12, 5.05, 22.27], [-9.98, 5.05, 22.29], [-10.16, 6.94, 22.31], [-9.83, 3.14, 22.29], [-6.96, 6.92, 22.27], [-7.27, 3.15, 22.24], [-0.0, 5.11, 23.63], [-8.55, 4.92, 23.59], [-8.52, 3.06, 23.6], [-0.0, 6.99, 23.85], [-11.4, 1.03, 24.03], [-8.57, 1.16, 23.71], [-8.5, 6.05, 25.24], [-11.4, 4.01, 25.27], [-9.84, 0.94, 24.98], [-7.19, 0.91, 24.86], [-7.15, 2.8, 24.95], [-7.03, 7.23, 25.0], [-9.77, 2.86, 25.18], [-10.03, 7.25, 25.07], [-8.3, 1.13, 26.37], [-8.35, 3.01, 26.31], [-7.77, 4.69, 26.54], [-3.8, 4.9, 39.11], [-1.9, 6.91, 39.44], [-1.9, 6.91, 36.67], [-3.8, 4.9, 36.55], [-3.8, 4.91, 33.9], [-1.9, 6.92, 33.9], [-1.87, 6.92, 31.18], [-3.81, 4.9, 31.2], [-3.84, 5.07, 28.51], [-1.84, 6.87, 28.42], [-11.4, 4.9, 39.11], [-9.5, 6.91, 39.44], [-9.5, 6.91, 36.67], [-11.4, 4.9, 36.55], [-11.4, 4.91, 33.9], [-9.5, 6.92, 33.9], [-9.52, 6.92, 31.18], [-11.4, 4.89, 31.25], [-0.0, 4.95, 28.64], [-9.56, 6.87, 28.41], [-7.6, 4.9, 39.11], [-5.7, 6.91, 39.44], [-5.7, 6.91, 36.67], [-7.6, 4.9, 36.55], [-7.6, 4.91, 33.9], [-5.7, 6.92, 33.9], [-5.69, 6.93, 31.16], [-7.59, 4.9, 31.2], [-7.56, 5.07, 28.51], [-5.7, 7.02, 28.35], [-3.8, 0.87, 39.11], [-1.9, 2.88, 39.44], [-1.9, 2.88, 36.67], [-3.8, 0.87, 36.55], [-3.8, 0.88, 33.9], [-1.9, 2.89, 33.9], [-1.88, 2.87, 31.25], [-3.8, 0.87, 31.17], [-3.63, 0.74, 28.45], [-1.84, 2.89, 28.53], [-11.4, 0.87, 39.11], [-9.5, 2.88, 39.44], [-9.5, 2.88, 36.67], [-11.4, 0.87, 36.55], [-11.4, 0.88, 33.9], [-9.5, 2.89, 33.9], [-9.5, 2.87, 31.25], [-11.4, 0.87, 31.29], [-0.0, 0.77, 28.77], [-9.56, 2.88, 28.52], [-7.6, 0.87, 39.11], [-5.7, 2.88, 39.44], [-5.7, 2.88, 36.67], [-7.6, 0.87, 36.55], [-7.6, 0.88, 33.9], [-5.7, 2.89, 33.9], [-5.7, 2.87, 31.17], [-7.6, 0.87, 31.17], [-7.77, 0.74, 28.45], [-5.7, 2.82, 28.35]], "relaxed_positions_A": [[-2.0, 4.55, 6.64], [-2.69, 3.0, 6.97], [-2.77, 1.2, 6.84], [-2.75, 5.98, 7.84], [-5.92, 4.13, 7.89], [-4.13, 0.89, 8.12], [-1.53, 0.88, 8.26], [-1.49, 2.74, 8.3], [-1.32, 7.2, 8.15], [-4.22, 2.97, 7.9], [-4.3, 7.17, 8.05], [-2.92, 1.15, 9.46], [-5.63, 0.91, 9.18], [-11.34, 6.99, 9.33], [-2.83, 3.04, 9.61], [-2.84, 4.9, 9.59], [-5.7, 5.12, 9.56], [-5.69, 1.99, 10.84], [-2.85, 7.97, 10.95], [-1.41, 5.06, 10.88], [-4.28, 5.05, 10.87], [-4.44, 6.92, 10.87], [-4.14, 3.14, 10.9], [-1.24, 6.94, 10.89], [-1.56, 3.13, 10.95], [0.0, 5.15, 12.15], [-2.85, 4.93, 12.15], [-2.85, 3.02, 12.31], [0.0, 7.05, 12.31], [-5.7, 0.9, 12.46], [-2.85, 1.12, 12.46], [-2.85, 6.05, 13.73], [0.0, 4.03, 13.73], [-4.28, 1.01, 13.73], [-1.43, 1.01, 13.73], [-1.58, 2.91, 13.73], [-1.27, 7.16, 13.73], [-4.12, 2.91, 13.73], [-4.43, 7.16, 13.73], [-2.85, 1.12, 15.0], [0.0, 0.9, 15.0], [-5.7, 7.05, 15.16], [-2.85, 3.02, 15.16], [-2.85, 4.93, 15.31], [0.0, 5.15, 15.31], [0.0, 2.02, 16.58], [-2.85, 0.0, 16.58], [-1.43, 5.04, 16.58], [-4.28, 5.04, 16.58], [-4.43, 6.95, 16.58], [-4.12, 3.13, 16.58], [-1.27, 6.95, 16.58], [-1.58, 3.13, 16.58], [-5.7, 5.15, 17.85], [-2.85, 4.93, 17.85], [-2.85, 3.02, 18.01], [-5.7, 7.05, 18.01], [0.0, 0.9, 18.16], [-2.85, 1.12, 18.16], [-2.85, 6.05, 19.43], [-5.7, 4.03, 19.43], [-4.28, 1.01, 19.43], [-1.43, 1.01, 19.43], [-1.58, 2.91, 19.43], [-1.27, 7.16, 19.43], [-4.12, 2.91, 19.43], [-4.43, 7.16, 19.43], [-2.85, 1.12, 20.7], [-5.7, 0.9, 20.7], [-5.7, 7.05, 20.86], [-2.85, 3.02, 20.86], [-2.85, 4.93, 21.01], [-5.7, 5.15, 21.01], [-5.7, 2.05, 22.26], [-2.84, 7.99, 22.24], [-1.42, 5.05, 22.31], [-4.28, 5.05, 22.29], [-4.44, 6.93, 22.26], [-4.12, 3.14, 22.24], [-1.24, 6.94, 22.3], [-1.57, 3.14, 22.28], [-5.7, 5.11, 23.59], [-2.85, 4.92, 23.59], [-2.88, 3.05, 23.62], [-5.7, 6.98, 23.77], [-5.7, 0.89, 23.82], [-2.81, 1.16, 23.73], [-2.9, 6.05, 25.26], [-5.7, 4.14, 25.32], [-4.21, 0.91, 24.87], [-1.53, 0.94, 25.04], [-1.65, 2.89, 25.18], [-1.38, 7.24, 25.07], [-4.26, 2.8, 24.95], [-4.36, 7.22, 24.98], [-3.14, 1.14, 26.39], [-3.07, 3.01, 26.31], [-3.67, 4.68, 26.54], [-7.7, 4.55, 6.64], [-8.39, 3.0, 6.97], [-8.47, 1.2, 6.84], [-8.45, 5.98, 7.84], [-0.22, 4.13, 7.89], [-9.83, 0.89, 8.12], [-7.24, 0.88, 8.26], [-7.19, 2.74, 8.3], [-7.02, 7.2, 8.15], [-9.93, 2.97, 7.9], [-10.0, 7.17, 8.05], [-8.62, 1.15, 9.46], [-11.33, 0.91, 9.18], [-5.64, 6.99, 9.33], [-8.53, 3.04, 9.61], [-8.54, 4.9, 9.59], [-11.4, 5.12, 9.56], [-11.39, 1.99, 10.84], [-8.55, 7.97, 10.95], [-7.11, 5.06, 10.88], [-9.98, 5.05, 10.87], [-10.14, 6.92, 10.87], [-9.84, 3.14, 10.9], [-6.94, 6.94, 10.89], [-7.26, 3.13, 10.95], [-5.7, 5.15, 12.15], [-8.55, 4.93, 12.15], [-8.55, 3.02, 12.31], [-5.7, 7.05, 12.31], [0.0, 0.9, 12.46], [-8.55, 1.12, 12.46], [-8.55, 6.05, 13.73], [-5.7, 4.03, 13.73], [-9.98, 1.01, 13.73], [-7.13, 1.01, 13.73], [-7.28, 2.91, 13.73], [-6.97, 7.16, 13.73], [-9.82, 2.91, 13.73], [-10.13, 7.16, 13.73], [-8.55, 1.12, 15.0], [-5.7, 0.9, 15.0], [0.0, 7.05, 15.16], [-8.55, 3.02, 15.16], [-8.55, 4.93, 15.31], [-5.7, 5.15, 15.31], [-5.7, 2.02, 16.58], [-8.55, 0.0, 16.58], [-7.13, 5.04, 16.58], [-9.98, 5.04, 16.58], [-10.13, 6.95, 16.58], [-9.82, 3.13, 16.58], [-6.97, 6.95, 16.58], [-7.28, 3.13, 16.58], [0.0, 5.15, 17.85], [-8.55, 4.93, 17.85], [-8.55, 3.02, 18.01], [0.0, 7.05, 18.01], [-5.7, 0.9, 18.16], [-8.55, 1.12, 18.16], [-8.55, 6.05, 19.43], [0.0, 4.03, 19.43], [-9.98, 1.01, 19.43], [-7.13, 1.01, 19.43], [-7.28, 2.91, 19.43], [-6.97, 7.16, 19.43], [-9.82, 2.91, 19.43], [-10.13, 7.16, 19.43], [-8.55, 1.12, 20.7], [0.0, 0.9, 20.7], [0.0, 7.05, 20.86], [-8.55, 3.02, 20.86], [-8.55, 4.93, 21.01], [0.0, 5.15, 21.01], [0.0, 2.0, 22.31], [-8.56, 7.99, 22.24], [-7.12, 5.05, 22.29], [-9.98, 5.05, 22.31], [-10.16, 6.94, 22.3], [-9.83, 3.14, 22.28], [-6.96, 6.93, 22.26], [-7.28, 3.14, 22.24], [0.0, 5.1, 23.63], [-8.55, 4.92, 23.59], [-8.52, 3.05, 23.62], [0.0, 6.99, 23.86], [-11.4, 1.01, 24.02], [-8.59, 1.16, 23.73], [-8.5, 6.05, 25.26], [-11.4, 4.0, 25.3], [-9.87, 0.94, 25.04], [-7.19, 0.91, 24.87], [-7.14, 2.8, 24.95], [-7.04, 7.22, 24.98], [-9.75, 2.89, 25.18], [-10.02, 7.24, 25.07], [-8.26, 1.14, 26.39], [-8.33, 3.01, 26.31], [-7.73, 4.68, 26.54], [-3.8, 4.88, 39.13], [-1.9, 6.9, 39.46], [-1.9, 6.9, 36.69], [-3.8, 4.88, 36.57], [-3.8, 4.9, 33.92], [-1.9, 6.91, 33.92], [-1.91, 6.93, 31.17], [-3.81, 4.89, 31.22], [-3.87, 5.06, 28.51], [-1.85, 6.88, 28.39], [-11.4, 4.88, 39.13], [-9.5, 6.9, 39.46], [-9.5, 6.9, 36.69], [-11.4, 4.88, 36.57], [-11.4, 4.9, 33.92], [-9.5, 6.91, 33.92], [-9.49, 6.93, 31.17], [-11.4, 4.91, 31.25], [0.0, 4.97, 28.63], [-9.55, 6.88, 28.39], [-7.6, 4.88, 39.13], [-5.7, 6.9, 39.46], [-5.7, 6.9, 36.69], [-7.6, 4.88, 36.57], [-7.6, 4.9, 33.92], [-5.7, 6.91, 33.92], [-5.7, 6.93, 31.14], [-7.59, 4.89, 31.22], [-7.53, 5.06, 28.51], [-5.7, 6.99, 28.34], [-3.8, 0.85, 39.13], [-1.9, 2.87, 39.46], [-1.9, 2.87, 36.69], [-3.8, 0.85, 36.57], [-3.8, 0.86, 33.92], [-1.9, 2.88, 33.92], [-1.87, 2.87, 31.22], [-3.8, 0.87, 31.18], [-3.69, 0.73, 28.43], [-1.83, 2.9, 28.51], [-11.4, 0.85, 39.13], [-9.5, 2.87, 39.46], [-9.5, 2.87, 36.69], [-11.4, 0.85, 36.57], [-11.4, 0.86, 33.92], [-9.5, 2.88, 33.92], [-9.53, 2.87, 31.22], [-11.4, 0.85, 31.27], [0.0, 0.75, 28.69], [-9.57, 2.9, 28.51], [-7.6, 0.85, 39.13], [-5.7, 2.87, 39.46], [-5.7, 2.87, 36.69], [-7.6, 0.85, 36.57], [-7.6, 0.86, 33.92], [-5.7, 2.88, 33.92], [-5.7, 2.85, 31.15], [-7.6, 0.87, 31.18], [-7.71, 0.73, 28.43], [-5.7, 2.81, 28.35]], "largest_force_eV_per_A": 0.065}, "notes_on_the_results": {"warnings": ["MgAl₂O₄'s bare levels, and so the dipole, are those of its partly filled plane, and may be far from a real surface's. So may the line-up, where the crystals hardly bond."]}, "run_times": ["structure search with the learned potential PET-MAD and D3 (256 atoms): 982 s on 16 vCPUs (AMD EPYC).", "r²SCAN+rVV10 potentials and edges of a bulk crystal in our DFT code (14 atoms): 4 s on 16 vCPUs (AMD EPYC).", "HSE06 band edges of a bulk crystal in our DFT code (14 atoms): 11 s on 16 vCPUs (Intel Xeon).", "r²SCAN+rVV10 relaxation of a slab in our DFT code, 3 runs (60 to 256 atoms): 75 to 1,797 s each on 16 vCPUs (Intel Xeon).", "r²SCAN+rVV10 single point of a slab in our DFT code (256 atoms): 404 s on 60 vCPUs (AMD EPYC).", "r²SCAN+rVV10 single point of a slab in our DFT code, 2 runs (60 to 196 atoms): 67 to 256 s each on 16 vCPUs (Intel Xeon)."]}